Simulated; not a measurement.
{"formula": "LiMgPd2In2", "space_group": "P-3m1", "property": "plasma frequency and Fermi velocity", "method": {"name": "r²SCAN", "program": "The DFT code and BoltzTraP2 26.3.1", "known_error": "In our tests on 28 metals, its plasma frequencies missed the measured ones by 13% in the median and were mostly too high, most of all in the magnets Fe and FeSn, at 1.7 and 2.6 times the measured."}, "notes": ["BoltzTraP2 interpolated the bands from 231 irreducible k-points. The sums over the Fermi surface are at 300 K, without spin–orbit coupling. The plasma frequency is Drude's, unscreened. All electrons are taken to have one mean free path λ, which isn't calculated. Correlations that make electrons heavier are left out."], "values": {"plasma_frequency_eV": 6.1, "rms_fermi_velocity_1e5_m_per_s": 9.87, "resistivity_times_mean_free_path_1e-16_ohm_m2": 13.4, "lowest_plasma_frequency_eV": 6.01, "highest_plasma_frequency_eV": 6.15, "resistivity_times_mean_free_path_along_best_axis_1e-16_ohm_m2": 13.3, "resistivity_times_mean_free_path_along_worst_axis_1e-16_ohm_m2": 13.5}, "structure": {"cell": {"a": 4.581, "c": 5.617}, "sites": [["Li", "1a", 0, 0, 0], ["Mg", "1b", 0, 0, 0.5], ["Pd", "2d", "1/3", "2/3", 0.3266], ["In", "2d", "1/3", "2/3", 0.8251]], "relaxed_in": "r²SCAN", "starting_structure": "a guess, made by putting other elements into another crystal's structure, and relaxing or resizing it with learned potentials"}, "ground_state": {"method": "r²SCAN", "program": "dft", "energy_above_hull_meV_per_atom": 0, "magnetic_order": "none"}, "notes_on_the_results": {"notes": ["The plasma frequency is 6.15 eV in the ab plane and 6.01 along c, with a root mean square of 6.10. On their own k-mesh, these sums have 0.25 states per eV and atom at the Fermi level.", "The resistivity times λ is 13.5 × 10⁻¹⁶ Ω m² in the ab plane and 13.3 along c, with a harmonic mean of 13.4."]}, "run_times": {"this_property": ["r²SCAN single point with band energies, 3 runs (6 atoms, 525 k-points): from 6 s (bands at 102 k-points) to 10 s (bands at 320 k-points) on 4 vCPUs (AMD EPYC), summing to 24 s.", "BoltzTraP2, band interpolation and Boltzmann transport, 2 runs (6 atoms, 4 bands): 7 s (102 irreducible k-points) and 11 s (231 irreducible k-points) on 4 vCPUs (AMD EPYC).", "Together these used 2.8 vCPU-minutes."]}}